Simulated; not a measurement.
{"property": "segregation of a dopant, solute or vacancy to a planar fault", "host": "GaAs", "host_structure": "zinc-blende", "fault": "intrinsic stacking fault on (1 1 1)", "guest": "Bi on a site of As, neutral", "series": ["Guests on sites of As at the intrinsic stacking fault on (1 1 1) in zinc-blende GaAs"], "definition": "A segregation energy is that of the cell with the guest at a site, less that with it at the reference, 12.7 Å from the fault's middle. A negative one means that the fault binds the guest. The record is for this charge alone, which needn't be the stable one.", "method": "r²SCAN in VASP 6.6.1, with plane waves and PAW, in a fixed periodic cell of 192 sites, in which the faults lie 26 Å apart and the guest 13.9 Å from its images. The learned potential PET-MAD, which knows no charge, relaxed 20 starts, with the guest or its neighbours pushed off each site. r²SCAN relaxed every atom, from each ideal site, shaken and without symmetry. It took the PAW files As, Ga and Bi_d, and our own optimiser moved the atoms. Any Bader charges are critic2's, on VASP's grid, and any moments are within the PAW spheres. The plane waves had a cutoff of 350 eV, with Gaussian smearing of 0.01 eV, and energies are taken to zero width. The k-mesh was 2×2×1, shifted off Γ. Each final structure was run with and without spin, unless it had closed shells and a gap of over 0.4 eV, and the lower state kept. HSE06 and PBEsol repeated the main sites as single points on r²SCAN's structures, at 350 and 350 eV. The structures were scaled by 1.002 for PBEsol, which brings the pure host to that functional's own volume. HSE06 began from r²SCAN's spin, at the one k-point (¼, ¼, ¼) and with a coarser grid for the orbitals, and its energies add r²SCAN's change from those to its own mesh and grid. There is no spin–orbit coupling, and no vibration or temperature. Neighbours are listed out to 3.00 Å, or to 1.22 times the nearest one's distance if that is more. The clean fault's and the perfect crystal's values are from smaller cells, with their own meshes and cutoffs.", "known_errors": "No segregation energy has been checked against a measurement. Wider or longer cells moved ten guests' energies by 0.003 eV (3%) on average, and at most by 0.019. A search with about three times the starts, and harder shakes, changed one of 32 cases drawn at random by over 0.01 eV: an interstitial H, by 0.08. None of those guests had a lone pair. Any checks and tests that are quoted were made in another program, our DFT code, on like cells. On 33 cases in semiconductors, the two programs' segregation energies differed on average by 0.005 eV (2%) in r²SCAN and 0.004 (2%) in HSE06, and at most by 0.04 of 1.5 eV.", "segregation_energy_on_the_site_nearest_the_fault's_middle_eV": {"r2SCAN": -0.036, "HSE06": -0.031, "PBEsol": -0.031}, "agreement": "The methods agree on the sign. They span 0.005, or 15% of their mean size.", "sites": [{"height_ang": -0.41, "segregation_energy_eV": {"r2SCAN": -0.036, "HSE06": -0.031, "PBEsol": -0.031}, "r2SCAN": {"without_the_guest": {"stacking": "hexagonal", "neighbours_ang": "3 Ga at 2.459, 1 Ga at 2.467"}, "neighbours_ang": "3 Ga at 2.643, 1 Ga at 2.650", "move_off_the_site_ang": 0.02, "bader_charge_e": -0.3, "gap_on_a_mesh_that_misses_the_band_edges_eV": 1.64}}, {"height_ang": 2.88, "segregation_energy_eV": {"r2SCAN": -0.028, "HSE06": -0.025, "PBEsol": -0.025}, "r2SCAN": {"without_the_guest": {"stacking": "hexagonal", "neighbours_ang": "3 Ga at 2.457, 1 Ga at 2.467"}, "neighbours_ang": "3 Ga at 2.639, 1 Ga at 2.649", "move_off_the_site_ang": 0.0, "bader_charge_e": -0.3, "gap_on_a_mesh_that_misses_the_band_edges_eV": 1.66}}, {"height_ang": -3.7, "segregation_energy_eV": {"r2SCAN": -0.006}, "r2SCAN": {"without_the_guest": {"stacking": "cubic", "neighbours_ang": "4 Ga at 2.457"}, "neighbours_ang": "4 Ga at 2.640", "move_off_the_site_ang": 0.01, "bader_charge_e": -0.3, "gap_on_a_mesh_that_misses_the_band_edges_eV": 1.66}}, {"height_ang": -10.25, "segregation_energy_eV": {"r2SCAN": 0.0}, "r2SCAN": {"without_the_guest": {"stacking": "cubic", "neighbours_ang": "4 Ga at 2.456"}, "neighbours_ang": "4 Ga at 2.638", "move_off_the_site_ang": 0.0, "bader_charge_e": -0.3, "gap_on_a_mesh_that_misses_the_band_edges_eV": 1.7}}, {"height_ang": 12.7, "role": "the reference", "stands_at_eV": 0.0, "r2SCAN": {"without_the_guest": {"stacking": "cubic", "neighbours_ang": "4 Ga at 2.456"}, "neighbours_ang": "4 Ga at 2.638", "move_off_the_site_ang": 0.0, "bader_charge_e": -0.3, "gap_on_a_mesh_that_misses_the_band_edges_eV": 1.71}}], "change_in_the_fault's_energy_for_each_percent_of_those_sites_mJ_per_m2": {"about": "It's an estimate for dilute guests spread at random, with no segregation. One part sums the energies on the 3 atomic planes of As nearest the fault, and is uncertain by about 0.2, from the reference alone. The other is from the fault's own stress, as each per cent changes the lattice by +0.111%, taken as alike along all axes.", "r2SCAN": -0.1, "its_parts": {"from_the_sites": -0.8, "from_the_lattice": 0.7}}, "relaxation_volume_at_the_reference_from_the_cell's_pressure_r2SCAN_ang3": 15.2, "clean_fault_r2SCAN": {"energy_mJ_per_m2": 51.6, "expansion_along_the_normal_ang": 0.034, "volume_for_each_site_ang3": 22.84}, "perfect_crystal_r2SCAN": {"space_group": "F-43m (216)", "unstrained_cell_to_which_the_indices_refer": {"a_ang": 5.672, "b_ang": 5.672, "c_ang": 5.672, "alpha": 90.0, "beta": 90.0, "gamma": 90.0}, "bulk_modulus_at_fixed_shape_and_sites_GPa": 74, "unstrained_gap_on_its_own_denser_mesh_eV": 0.98}, "structures_r2SCAN": {"about": "The atoms are those nearest the guest, in Å from it, with z along the fault's normal.", "cell_ang": [[12.032, -6.947, 0.0], [0.0, 13.893, 0.0], [0.0, 0.0, 26.231]], "at_a_height_of_-0.41_ang": ["Bi 0.000 0.000 0.000", "Ga 2.151 1.242 0.901", "Ga 0.000 -2.485 0.901", "Ga -2.152 1.242 0.901", "Ga 0.001 0.001 -2.650", "As -2.026 -3.520 0.016", "As 2.027 -3.519 0.016", "As -4.061 0.005 0.016", "As -2.034 3.515 0.016", "As 2.035 3.515 0.017", "As 4.062 0.005 0.016", "As 0.001 -2.345 -3.329", "As -2.031 1.174 -3.328", "As 2.032 1.174 -3.329", "As 0.000 -2.348 3.351", "As -2.033 1.174 3.351", "As 2.034 1.175 3.351", "Ga 0.001 0.000 4.104"], "at_the_reference": ["Bi 0.000 0.000 0.000", "Ga -2.151 -1.243 0.883", "Ga 0.001 2.485 0.882", "Ga 2.153 -1.242 0.882", "Ga 0.000 0.000 -2.641", "As 2.031 -3.514 0.002", "As -4.059 -0.002 0.002", "As -2.028 3.516 0.002", "As 2.029 3.517 0.002", "As 4.060 -0.002 0.002", "As -2.032 -3.515 0.002", "As 2.031 1.172 -3.321", "As -0.001 -2.346 -3.320", "As -2.031 1.172 -3.321", "As 0.000 2.348 3.321", "As 2.034 -1.174 3.321", "As -2.033 -1.174 3.322"]}, "run_times": ["r²SCAN relaxation of the perfect crystal, in VASP (2 atoms): 119 s on 16 vCPUs (AMD EPYC).", "r²SCAN relaxation of a fault, with single points of it and of the perfect crystal, in VASP (16 atoms): 490 s on 32 vCPUs (AMD EPYC).", "a search of a guest's sites and forms on the learned potential PET-MAD (192 atoms): 59 s on 16 vCPUs (Intel Xeon).", "r²SCAN runs of the wide cell without a guest, in VASP, 2 runs (192 atoms): 649 to 1,644 s each on 32 vCPUs (AMD EPYC).", "r²SCAN relaxation and single point of a guest at one site, in VASP, 5 runs (192 atoms): 1,257 to 2,125 s each on 32 vCPUs (AMD EPYC).", "HSE06 single points on r²SCAN's structures, in VASP, 3 runs (192 atoms): 2,350 to 3,651 s each on 32 vCPUs (AMD EPYC, Intel Xeon).", "PBEsol search for the perfect crystal's volume, in VASP (2 atoms): 22 s on 16 vCPUs (Intel Xeon).", "PBEsol single points on r²SCAN's structures, in VASP, 3 runs (192 atoms): 277 to 763 s each on 32 vCPUs (AMD EPYC)."]}